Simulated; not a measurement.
{"material": "amorphous Y₄₀Al₃₅Si₂₅ oxide", "family": "silicate, aluminate and oxynitride glasses", "design": {"Al": 35, "Mg": 0, "Sr": 0, "La": 0, "Y": 40, "Sc": 0, "Ta": 0, "Ti": 0, "nitrogen": 0}, "nominal_atomic_percent": {"Y": 15.24, "Al": 13.33, "Si": 9.52, "O": 61.91}, "method": "One small cell of this glass, which a learned potential quenched from the melt. r²SCAN in the DFT code relaxed the atoms without spin, in a cell whose volume the potential had set, and HSE06 was run on the result. A gap lies between a cell's highest filled and lowest empty levels at Γ, so tail and defect states count. The formation energy is from the elements' crystals and O₂ and N₂ molecules, with no correction. The quench is many orders of magnitude faster than any real melt's, and the glass has no hydrogen or pores, so a deposited film may be denser or lighter. This composition may crystallise or unmix when it is really melted.", "check_against_measurements": "None of these values has been checked against measurements.", "atoms_in_the_cell": {"Al": 10, "O": 49, "Si": 8, "Y": 12}, "shows_crystalline_order": false, "formation_energy_ev_per_atom": -3.336, "r2scan_gap_ev": 4.127, "hse06_gap_ev": 5.216, "relaxation": {"converged": true, "steps": 6, "energy_change_ev": -0.11, "largest_force_left_ev_per_angstrom": 0.034}, "structure_from_the_learned_potential": {"cubic_cell_side_angstrom": 10.13, "positions_angstrom": {"Al": [[9.917, 2.492, 6.43], [10.026, 2.019, 9.464], [2.644, 6.837, 5.171], [5.112, 2.084, 4.118], [9.55, 6.685, 9.883], [7.46, 3.841, 5.469], [7.039, 5.35, 8.178], [8.991, 4.403, 1.116], [5.42, 9.12, 5.063], [1.573, 8.318, 7.633]], "O": [[8.656, 5.733, 8.622], [1.203, 5.704, 5.267], [4.071, 2.159, 7.258], [8.731, 6.19, 1.349], [0.536, 7.38, 8.65], [4.171, 7.897, 5.393], [2.508, 6.927, 7.022], [5.369, 1.463, 2.449], [0.963, 1.805, 5.328], [4.213, 7.141, 9.635], [6.571, 2.393, 5.018], [7.619, 0.595, 9.042], [3.531, 5.706, 4.034], [3.613, 2.913, 4.754], [5.545, 9.702, 6.85], [8.652, 1.295, 6.412], [7.245, 8.566, 5.212], [8.934, 6.721, 6.002], [6.557, 6.891, 7.299], [1.15, 9.255, 6.221], [2.801, 9.432, 8.273], [7.236, 3.964, 1.734], [3.173, 2.06, 9.778], [7.318, 5.044, 4.156], [8.748, 2.924, 0.08], [0.939, 1.905, 0.823], [8.517, 8.83, 7.447], [3.739, 5.318, 1.118], [6.863, 4.002, 7.093], [0.446, 2.932, 8.013], [9.511, 7.961, 3.323], [9.239, 3.955, 5.699], [0.598, 0.015, 3.346], [10.13, 0.237, 9.089], [5.991, 6.361, 2.304], [8.59, 8.333, 10.053], [4.494, 0.5, 4.684], [5.123, 3.923, 3.155], [0.404, 5.085, 0.106], [6.654, 9.847, 1.234], [2.446, 3.602, 2.652], [3.711, 4.389, 8.879], [5.578, 8.8, 3.222], [5.685, 2.477, 9.176], [9.782, 3.952, 2.66], [6.048, 5.277, 9.593], [1.281, 8.49, 1.314], [2.05, 7.801, 3.664], [3.905, 9.52, 1.433]], "Si": [[3.556, 4.143, 3.698], [0.853, 8.595, 2.856], [5.286, 9.993, 2.127], [4.506, 5.57, 9.828], [7.75, 7.682, 6.514], [8.703, 9.529, 8.942], [4.168, 2.757, 8.731], [6.419, 4.876, 2.776]], "Y": [[9.614, 5.699, 4.04], [2.11, 3.896, 0.514], [4.491, 7.977, 7.643], [2.188, 0.037, 0.125], [0.354, 5.485, 7.313], [9.47, 9.742, 5.302], [0.811, 2.226, 3.117], [7.597, 7.936, 1.976], [6.908, 1.934, 0.674], [2.834, 0.826, 6.078], [6.52, 1.511, 7.226], [3.854, 7.277, 2.244]]}}, "structure_relaxed_by_dft": {"cubic_cell_side_angstrom": 10.13, "positions_angstrom": {"Al": [[9.905, 2.491, 6.466], [10.046, 2.003, 9.485], [2.639, 6.847, 5.163], [5.071, 2.083, 4.126], [9.546, 6.64, 9.891], [7.448, 3.828, 5.455], [7.054, 5.362, 8.151], [8.995, 4.358, 1.136], [5.397, 9.123, 5.067], [1.558, 8.287, 7.653]], "O": [[8.673, 5.705, 8.613], [1.22, 5.666, 5.194], [4.098, 2.173, 7.232], [8.737, 6.155, 1.383], [0.554, 7.338, 8.683], [4.143, 7.924, 5.438], [2.467, 6.898, 7.002], [5.337, 1.457, 2.451], [0.919, 1.726, 5.371], [4.166, 7.142, 9.657], [6.556, 2.372, 5.006], [7.586, 0.569, 9.057], [3.567, 5.754, 4.017], [3.555, 2.929, 4.69], [5.501, 9.714, 6.849], [8.628, 1.311, 6.458], [7.244, 8.608, 5.219], [8.965, 6.765, 5.987], [6.57, 6.911, 7.28], [1.137, 9.223, 6.244], [2.789, 9.432, 8.25], [7.222, 3.965, 1.711], [3.17, 2.044, 9.725], [7.309, 5.034, 4.141], [8.755, 2.882, 0.097], [0.979, 1.897, 0.84], [8.527, 8.836, 7.456], [3.781, 5.296, 1.125], [6.846, 4.021, 7.069], [0.458, 2.92, 8.04], [9.532, 7.969, 3.303], [9.234, 3.944, 5.702], [0.608, 0.031, 3.32], [10.12, 0.221, 9.121], [5.999, 6.37, 2.285], [8.596, 8.307, 10.062], [4.448, 0.506, 4.706], [5.12, 3.93, 3.15], [0.398, 5.053, 0.147], [6.709, 9.866, 1.298], [2.408, 3.728, 2.631], [3.721, 4.397, 8.883], [5.528, 8.804, 3.227], [5.691, 2.506, 9.165], [9.744, 3.875, 2.699], [6.053, 5.323, 9.559], [1.351, 8.477, 1.326], [2.067, 7.844, 3.676], [3.967, 9.519, 1.36]], "Si": [[3.56, 4.19, 3.669], [0.868, 8.613, 2.855], [5.309, 9.994, 2.124], [4.515, 5.581, 9.834], [7.76, 7.707, 6.501], [8.687, 9.52, 8.961], [4.173, 2.772, 8.705], [6.414, 4.878, 2.763]], "Y": [[9.6, 5.691, 4.019], [2.132, 3.889, 0.481], [4.498, 7.973, 7.642], [2.205, 0.037, 0.124], [0.368, 5.51, 7.272], [9.508, 9.805, 5.313], [0.894, 2.258, 3.167], [7.608, 7.922, 1.983], [6.894, 1.94, 0.669], [2.836, 0.76, 6.159], [6.502, 1.503, 7.235], [3.821, 7.306, 2.192]]}}, "run_times": ["a learned potential's quench at 7 K/ps in LAMMPS, 4 melts to a run, 4 runs (399 atoms): 4,811 to 4,878 s each on 4 vCPUs (AMD EPYC).", "a learned potential's quench of 6 small cells in LAMMPS (79 atoms): 283 s on 4 vCPUs (AMD EPYC).", "r²SCAN relaxation, 6 runs (79 to 81 atoms): 22 to 69 s each on 16 vCPUs (AMD EPYC, Intel Xeon).", "r²SCAN single point, 6 runs (79 to 81 atoms): 6 to 12 s each on 16 vCPUs (AMD EPYC).", "HSE06 single point, 6 runs (79 to 81 atoms): 18 to 23 s each on 16 vCPUs (AMD EPYC)."]}